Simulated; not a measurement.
{"formula": "Y7RhBr12", "space_group": "R-3", "property": "effective masses", "method": {"name": "r²SCAN+rVV10 without spin–orbit coupling or phonons, as the bare bands' conductivity masses, averaged over each edge's carriers at 300 K", "program": "The DFT code and BoltzTraP2 26.3.1"}, "notes": ["A carrier's mass is the harmonic mean over directions.", "The distance to the next band is the least at one k-point, among the states within 0.1 eV of the edge.", "Coordinates of k are in the reciprocal axes of the conventional cell."], "caution": "Some of these results are doubtful; see the notes after them.", "structure": {"cell": {"a": 14.562, "c": 10.051}, "sites": [["Y", "3a", 0, 0, 0], ["Y", "18f", 0.0452, 0.1672, 0.3504], ["Rh", "3b", 0, 0, 0.5], ["Br", "18f", 0.018, 0.5874, 0.1599], ["Br", "18f", 0.0494, 0.1797, 0.8438]], "relaxed_in": "r²SCAN+rVV10", "starting_structure": "a guess, made by putting other elements into another crystal's structure, and relaxing or resizing it with learned potentials"}, "values": {"electron_mass_mₑ": 3.5, "electron_masses_by_direction_mₑ": {"in the ab plane": 5.0, "along c": 2.1}, "electron_density_of_states_mass_mₑ": 6.9, "effective_density_of_conduction_states_at_300_K_per_cm3": 4.5e+20, "conduction_bottom_at": "near k = (0, 0, 0.4)", "distance_to_the_next_conduction_band_eV": 0.13, "hole_mass_mₑ": 1.9, "hole_masses_by_direction_mₑ": {"in the ab plane": 1.6, "along c": 2.9}, "hole_density_of_states_mass_mₑ": 5.5, "effective_density_of_valence_states_at_300_K_per_cm3": 3.3e+20, "valence_top_at": "near k = (0.35, 0, 0.21)", "distance_to_the_next_valence_band_eV": 0.0}, "ground_state": {"method": "r²SCAN+rVV10", "program": "dft", "energy_above_hull_meV_per_atom": 7, "magnetic_order": "none"}, "notes_on_the_results": {"notes": ["The gap of these bands, 0.17 eV, is well under HSE06's with spin–orbit coupling, 0.49, but HSE06 can overstate the gaps of such compounds, so either may be the nearer.", "The remaining notes are on the crystal's structure and ground state.", "In r²SCAN+rVV10, a gap as narrow as this crystal's is often half the real one, or less."], "on_the_method": {"known_error": "We have no test on bands as narrow as its electrons', whose masses depend strongly on the functional, and whose real carriers often hop as small polarons."}}, "run_times": {"this_property": ["r²SCAN+rVV10 single point with band energies, 7 runs (20 atoms, 54 k-points): from 11 s (bands at 2 k-points) to 53 s (bands at 320 k-points) on 16 vCPUs, summing to 4.2 min.", "BoltzTraP2, band interpolation and Boltzmann transport (20 atoms, 6 bands, 482 irreducible k-points): 9 s on 4 vCPUs (AMD EPYC).", "Together these used 67 vCPU-minutes."]}}